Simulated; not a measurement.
{"property": "migration barrier, by several methods", "host": "SiGe", "host_structure": "ordered zinc-blende", "defect": "interstitial Cu", "charge": 1, "unpaired_electrons": 0, "definition": "The highest point of the lowest path that was found on which the guest can travel without end in at least one direction, counted from the defect's lowest form (a form is a relaxed local minimum), at a fixed charge and spin. As for diffusion in equilibrium, the path needn't pass through that form, though a guest that starts there has to get out of it first. The guest may take a host atom's site while that atom stays beside it (within 3.3 Å for the lowest form, unless the path has a lower one, and about 4.7 Å on the way, or 0.3 Å more in the larger cell). It leaves out the energy to form the defect, and any trapping at others. That path is r²SCAN's, for travel in all three dimensions. A rough first look in r²SCAN tried the charges +2, +1 and 0, and set aside +2, for which it had no lowest form that held its carriers. This one was taken as the lowest of the rest over part of the gap. It needn't be the stable one at a given Fermi level.", "in_every_method": "The structures are r²SCAN's, in fixed supercells on the host's r²SCAN lattice, and the other methods' values are at those. A method shares the doubts of those that it builds on. There is no zero-point, thermal or spin–orbit term, and the two functionals have no added dispersion term. The values are for supercells with no spin polarisation, and a state with opposite moments on two parts of the defect can be lower. A charged cell has a uniform background, and no correction, which would nearly cancel in a barrier.", "check_against_measurements": "The measured barriers were of guests and vacancies, mostly in silicon, all under 2.1 eV, and none of a halogen. RPA+ and CCSD(T) came no nearer than r²SCAN. The search can miss a lower form or path, which no later method would mend, and a measured barrier can include trapping or be along a harder direction.", "methods": [{"method": "r²SCAN", "program": "dft", "how": "Plane-wave PAW DFT, on the host's r²SCAN lattice, with the supercell fixed and all atoms free. Forms were relaxed from many starts and joined by climbing-image elastic bands, in r²SCAN at 420 eV, in 64 sites with 2×2×2 k-points. The search then went on from its low forms and hops in 216 sites with one mean-value k-point. In all it took 42 relaxations and 10 bands in r²SCAN. r²SCAN's barrier is from single points on the deciding structures, at 520 eV with 2×2×2 k-points. Those runs were made earlier, and aren't among the times below.", "known_error": "It missed 20 measured barriers in covalent semiconductors by 0.11 eV on average (at worst 0.75 too low).", "doubts": ["Some of these results are doubtful; see the notes after them."], "barrier_eV": 0.18, "notes_on_the_results": {"doubts": ["The lowest form's or the saddle's largest moves, in the smaller cell and then in HSE06, add up to over 0.8 Å, so HSE06's value is less sure. That was in the earlier runs, in which HSE06 also relaxed the structures."]}}, {"method": "HSE06", "program": "dft", "how": "r²SCAN's value, plus the change from r²SCAN to HSE06 in self-consistent single points, in 64 sites at 520 eV with 2×2×2 k-points.", "known_error": "It missed 20 measured barriers in covalent semiconductors by 0.14 eV on average (at worst 0.76 too low).", "barrier_eV": 0.16}, {"method": "RPA+ on r²SCAN's orbitals", "program": "dft", "how": "r²SCAN's value, plus the change from r²SCAN to exact exchange with random-phase correlation and a local short-range correction, evaluated once on r²SCAN's orbitals. That is for the whole cell of 64 sites at 500 eV, without the cores' correlation, at the one k-point (½, ½, 0).", "known_error": "It missed 19 measured barriers in covalent semiconductors by 0.11 eV on average (at worst 0.78 too low). Another k-point moved its change by up to 0.24 eV in a test with a small gap, and by 0.03 or less in four others.", "barrier_eV": 0.12, "each_run_with_its_scf": ["14.8 minutes on 32 vCPUs, with 18 GiB", "20.6 minutes on 32 vCPUs, with 18 GiB"]}, {"method": "RPA+ on HSE06's orbitals", "program": "dft", "how": "HSE06's value, plus the change from HSE06 to exact exchange with random-phase correlation and a local short-range correction, evaluated once on HSE06's orbitals. That is for the whole cell of 64 sites at 500 eV, without the cores' correlation, at the one k-point (½, ½, 0).", "known_error": "It missed 20 measured barriers in covalent semiconductors by 0.11 eV on average (at worst 0.77 too low). Other k-points moved its change by up to 0.05 eV in five hops in Si and Ge.", "barrier_eV": 0.12, "each_run_with_its_scf": ["18.8 minutes on 32 vCPUs, with 24 GiB", "19.3 minutes on 32 vCPUs, with 24 GiB"]}, {"method": "CCSD(T) embedded in RPA+", "program": "dft", "how": "The value in RPA+ on HSE06's orbitals, plus the change when coupled cluster with singles, doubles and perturbative triples replaces it for a region around the defect, in the same cell and at the same k-point. It keeps about 8 to 11 virtual natural orbitals for each occupied one, with an MP2 correction for more. The rest of the crystal stays in RPA+.", "known_error": "It missed 20 measured barriers in covalent semiconductors by 0.11 eV on average (at worst 0.73 too low). A larger region or more virtual orbitals moved it by up to 0.03 eV in five simple closed-shell hops.", "why_null": "It wasn't run, since a region of whole shells, with all the nearest neighbours of the atoms that change, would have over about 48 occupied orbitals, the limit that was set for these machines' memory.", "barrier_eV": null}], "structures": {"about": "r²SCAN's places in the smaller cell, in Å, of the atoms near the change, at the minimum and then at the saddle, where like atoms are paired by nearness. The saddle needn't lie beside the minimum, so the arrows needn't show a single hop, and an atom's periodic image may be nearer to the guest than the place that is shown.", "unit_cell_ang": [[5.545, 0.0, 0.0], [0.0, 5.545, 0.0], [0.0, 0.0, 5.545]], "supercell_ang": [[0.0, 0.0, 11.09], [11.09, 0.0, 0.0], [0.0, 11.09, 0.0]], "atoms": ["Cu 0.00 0.00 0.00 → 1.29 1.28 -1.27", "Si -1.42 1.40 -1.40 → -1.40 1.37 -1.37", "Ge 0.00 -0.02 -2.78 → -0.05 -0.07 -2.82", "Ge 0.00 2.78 0.02 → -0.05 2.83 0.07", "Si 1.42 -1.43 -1.40 → 1.39 -1.42 -1.37", "Ge 2.80 -0.02 0.02 → 2.84 -0.07 0.07", "Si 1.42 1.40 1.44 → 1.39 1.38 1.42", "Si -1.41 -1.43 1.43 → -1.39 -1.40 1.41", "Ge 2.78 2.76 -2.76 → 2.79 2.77 -2.77", "Ge -2.80 -0.02 0.02 → -2.77 -0.02 0.02", "Ge 0.00 -2.82 0.02 → -0.01 -2.78 0.02", "Ge 0.00 -0.02 2.82 → -0.01 -0.02 2.79", "Si 1.40 1.38 -4.14 → 1.38 1.36 -4.16", "Si 1.40 4.15 -1.38 → 1.38 4.17 -1.36", "Si 4.16 1.38 -1.38 → 4.18 1.36 -1.36"]}, "run_times": ["r²SCAN single point, in the DFT code, 2 runs (65 atoms): 23 to 24 s each on 16 vCPUs (AMD EPYC).", "HSE06 single point, in the DFT code, 2 runs (65 atoms): 127 to 229 s each on 16 vCPUs (AMD EPYC).", "RPA+ single point on r²SCAN's orbitals, in the DFT code, 2 runs (65 atoms): 891 to 1,236 s each on 32 vCPUs (AMD EPYC).", "RPA+ single point on HSE06's orbitals, in the DFT code, 2 runs (65 atoms): 1,127 to 1,160 s each on 32 vCPUs (AMD EPYC)."]}